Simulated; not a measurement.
{"formula": "Sr3HgPtO6", "space_group": "R-3c", "property": "effective masses", "method": {"name": "r²SCAN without spin–orbit coupling or phonons, as the bare bands' conductivity masses, averaged over each edge's carriers at 300 K", "program": "The DFT code and BoltzTraP2 26.3.1", "known_error": "In our tests against HSE06 with spin–orbit coupling, r²SCAN's mean masses were 8% off for the electrons of 12 semiconductors and 13% off for the holes of nine, which were mostly too light."}, "notes": ["A carrier's mass is the harmonic mean over directions.", "The distance to the next band is the least at one k-point, among the states within 0.1 eV of the edge.", "Spin–orbit coupling on its heavy atoms can change the masses markedly.", "Coordinates of k are in the reciprocal axes of the conventional cell.", "The remaining notes are on the crystal's structure and ground state.", "In our tests on compounds of Rh, Ir, Pd, Pt or Au with oxygen or a halogen, the gap in r²SCAN was typically 30 to 50% narrower than HSE06's, which may itself be too wide."], "structure": {"cell": {"a": 9.581, "c": 12.023}, "sites": [["Sr", "18e", 0.3621, 0, 0.25], ["Hg", "6a", 0, 0, 0.25], ["Pt", "6b", 0, 0, 0], ["O", "36f", 0.0217, 0.1799, 0.3984]], "relaxed_in": "r²SCAN", "starting_structure": "a guess, made by putting other elements into another crystal's structure, and relaxing or resizing it with learned potentials"}, "values": {"electron_mass_mₑ": 0.5, "electron_masses_by_direction_mₑ": {"in the ab plane": 0.55, "along c": 0.41}, "electron_density_of_states_mass_mₑ": 0.49, "effective_density_of_conduction_states_at_300_K_per_cm3": 8.5e+18, "conduction_bottom_at": "Γ", "distance_to_the_next_conduction_band_eV": 1.09, "hole_mass_mₑ": 1.9, "hole_masses_by_direction_mₑ": {"in the ab plane": 3.5, "along c": 0.97}, "hole_density_of_states_mass_mₑ": 4.3, "effective_density_of_valence_states_at_300_K_per_cm3": 2.3e+20, "valence_top_at": "zone-boundary point k = (0, 0.5, 1)", "distance_to_the_next_valence_band_eV": 0.16}, "ground_state": {"method": "r²SCAN", "program": "dft", "energy_above_hull_meV_per_atom": 0, "magnetic_order": "none"}, "run_times": {"this_property": ["r²SCAN single point with band energies, 5 runs (22 atoms, 32 k-points): from 14 s (bands at 28 k-points) to 84 s (bands at 320 k-points) on 16 vCPUs (Intel Xeon), summing to 3.8 min.", "BoltzTraP2, band interpolation and Boltzmann transport (22 atoms, 5 bands, 422 irreducible k-points): 3 s on 4 vCPUs (AMD EPYC).", "Together these used 61 vCPU-minutes."]}}